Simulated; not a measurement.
{"what": "One Ar atom of 25 eV hits hydroxylated monoclinic HfO₂(001), with 7.6 bridging OH per nm², after adding 7.6 HF per nm², along the normal, as an ion from a plasma would", "aimed_at": "a point 0.1 Å from the highest Hf atom", "series": "Other records change one of the energy, the projectile, the angle, the aim and the surface.", "method": "Born–Oppenheimer dynamics on r²SCAN forces from plane-wave PAW DFT in VASP, at a cutoff of 400 eV, with the PAW files H_GW, O_GW_new, Hf_sv_GW, F_GW_new and Ar_GW, the Γ point, Gaussian smearing of 0.08 eV and no dipole correction. Our script moved the atoms by velocity Verlet, with a varying time step. The slab was relaxed in r²SCAN, to forces of 0.03 eV/Å, and starts at rest, with no thermal or zero-point motion. The Ar arrives as a neutral atom with 25 eV far from the surface, and stands for an ion that has been neutralised on its way in. The atoms at the slab's back are on weak springs, with friction and a mass of at least 16 daltons, so that they take up the shock as a deep solid would. Atoms over 4.1 Å to the side of the first contact have a weaker friction, which takes up what would have spread sideways, unless the projectile has touched them or they're off their sites. Spin-polarised states are tried as atoms come loose. They're also tried every 70 steps while a bond is broken. From 114 fs on, up to 32 more trials come every four steps while a recoil of B, C, N, O, S, Se, Mo or W that has been torn from its bonds has no moment, or has come back with a high spin (when a lower one is tried), and up to 20 of them every ten steps while a bond is broken and there's no spin. A torn recoil counts as loose. If a trial's state is lower, and the atom or group that gains the moment is loose, that gets the difference back as motion, having been pulled back by too high a state. Otherwise the difference is lost. Whatever comes clear of the slab is taken out of the cell, and its energy is corrected for the rest of its way by calculating it and the slab apart. The run ends 60 fs after the last atom had 1 eV or was on its way out, or at a limit of time or steps. It goes on for up to 510 fs after the hardest collision while a halogen, or a projectile heavier than He, is driven in and most of the energy is potential, since it may then rebound. If a bond has changed, an atom other than H is over 2 Å from its place, or the slab has gained or lost an atom, it's then relaxed with its back held, which is a sudden quench.", "surface": "The slab was cut from the bulk crystal, with 4 trilayers, of which the lowest is held. Water was split on it, at places that were sought with the learned potential PET-MAD and ranked in r²SCAN+rVV10. Its back has the same ending, which is held too. The modified layer is the lowest of 19,256 structures that a search on learned potentials tried, of which r²SCAN+rVV10 in our DFT code relaxed and ranked the best. It needn't be the form that a plasma leaves. The cell is Hf₃₂O₇₂F₈H₂₄, over 106 Å², and 11.8 Å thick. Here only 32 atoms count as its back, and the rest are free. Before the impact, as judged by distance, 8 of the cell's 8 F atoms are already bonded to the host.", "known_errors": "This is one trajectory, and no yield or mean. The first collision changes smoothly with the aim and the energy, but what leaves and what damage stays can change wholly with a shift of a few tenths of an Å, as a real surface's vibrations would bring. The surface is undamaged, where one under a plasma is soon disordered. The electrons stay in their ground state, so an ion's neutralisation energy and any heating of the electrons are left out. Along the part of its path that lies no more than 1 Å outside the slab, Lindhard and Scharff's formula puts the projectile's loss to them at 0.7 eV (3% of its energy), which is only a rough guide for so slow an atom, and ignores the slab's gap, which should lessen it. The usual cells' sizes and frictions were tested with the learned potential NEP89 and a ZBL repulsion, on 780 impacts of Ar at 25 to 75 eV on 13 surfaces, against cells of about 800 to 1,500 atoms, which for the amorphous ones were wider but no deeper. The projectile's fate was the same in 97%, and the energy that it kept differed by a mean 0.4% of the impact's. Where either cell lost an atom off its top, both lost as many in about 70%. The counts of broken bonds differed by 28% of their mean. This sort of impact hasn't been checked against measurements.", "doubts": ["Some of these results are doubtful; see the notes after them."], "depths": "Depths count down from the host's top, which is the highest atom of its own elements in the slab at rest, outside any loose molecule, and are negative above that. Bonds are judged by distance.", "first_atoms_near_the_line_of_flight_in_r²SCAN": [{"atom": "F", "depth_Å": -0.04, "off_the_line_by_Å": 0.7, "bonded_to": "1 Hf", "its_shortest_bond_Å": 1.67, "Bader_charge_e": -0.77}, {"atom": "H", "depth_Å": -0.01, "off_the_line_by_Å": 1.99, "bonded_to": "1 O", "its_shortest_bond_Å": 0.97, "Bader_charge_e": 0.71}, {"atom": "O", "depth_Å": 0.77, "off_the_line_by_Å": 1.94, "bonded_to": "2 Hf and 1 H", "its_shortest_bond_Å": 0.97, "Bader_charge_e": -1.35}, {"atom": "Hf", "depth_Å": 1.86, "off_the_line_by_Å": 0.1, "bonded_to": "6 O and 1 F", "its_shortest_bond_Å": 2.06, "Bader_charge_e": 2.68}], "outcome_in_r²SCAN": "The Ar is reflected, and keeps 3.04 eV (12.2% of its energy). Knocked off the top: HF and H₂O. Once relaxed, atoms of the slab that have moved by over 1 Å: 1 O and 3 H (the deepest began 0.1 Å beneath the host's top), of which 2 took a like atom's place (2 with no change of bonds, as when a group turns). The furthest move is 2.09 Å. Bonds between its remaining atoms that are broken: 1 Hf–O. New ones: none. Still in the cell, but no longer within a bond's length of the slab: H₂O.", "the_trajectory_in_r²SCAN": {"fs": 450, "steps": 400, "the_projectile's_greatest_depth_Å": -0.11, "its_closest_approaches_Å": {"F": 1.61, "H": 2.04, "Hf": 2.15, "O": 2.03}, "what_came_clear": [{"what": "Ar", "through": "the top", "clear_after_fs": 176, "kinetic_energy_far_away_eV": 3.04, "degrees_from_the_normal": 17, "turned_by_degrees": 163, "cost_of_the_rest_of_its_way_when_taken_out_eV": 0.02}, {"what": "HF", "through": "the top", "clear_after_fs": 176, "from_depths_Å": [1.3, 0.0], "kinetic_energy_far_away_eV": 2.03, "degrees_from_the_normal": 36, "cost_of_the_rest_of_its_way_when_taken_out_eV": 0.07, "kinetic_energy_of_spinning_and_vibrating_then_eV": 0.28}, {"what": "H₂O", "through": "the top", "clear_after_fs": 207, "from_depths_Å": [0.1, -0.1, -0.1], "kinetic_energy_far_away_eV": 0.45, "degrees_from_the_normal": 11, "cost_of_the_rest_of_its_way_when_taken_out_eV": 0.03, "kinetic_energy_of_spinning_and_vibrating_then_eV": 0.04}], "greatest_kinetic_energy_of_one_of_the_slab's_atoms_eV": {"O": {"in_the_trajectory": 2.45, "from_a_head-on_collision_of_two_free_atoms": 20.42}, "Hf": {"in_the_trajectory": 1.23, "from_a_head-on_collision_of_two_free_atoms": 14.94}, "H": {"in_the_trajectory": 0.84, "from_a_head-on_collision_of_two_free_atoms": 2.4}, "F": {"in_the_trajectory": 10.58, "from_a_head-on_collision_of_two_free_atoms": 21.84}}, "where_the_energy_is_at_the_end_eV": {"the_motion_of_all_that_left": 5.83, "the_motion_of_all_that_stayed": 4.71, "potential_energy": 7.62, "taken_up_by_friction": 8.29, "lost_by_the_total's_error": -1.45}, "some_steps": {"columns": ["fs", "the projectile's depth, Å", "its kinetic energy, eV", "its nearest atom, Å", "the slab's kinetic energy, eV", "the potential energy, eV"], "rows": [[1.2, -3.19, 25.02, "F 3.23", 0.0, -0.02], [7.1, -2.54, 24.89, "F 2.60", 0.0, 0.11], [13.0, -1.9, 23.26, "F 2.01", 0.07, 1.65], [20.4, -1.19, 13.73, "F 1.61", 3.78, 7.51], [29.8, -0.62, 6.5, "H 2.04", 11.01, 7.46], [49.4, -0.11, 0.24, "Hf 2.17", 8.1, 16.66], [78.7, -0.67, 1.9, "H 2.21", 10.3, 12.51], [96.8, -1.26, 2.54, "H 2.48", 10.62, 11.28], [113.6, -1.87, 2.85, "F 2.47", 9.51, 11.91], [145.9, -3.06, 3.07, "F 3.07", 9.44, 11.32], [162.1, -3.65, 3.07, "H 3.07", 9.3, 11.18], [202.7, null, null, null, 7.04, 10.26], [447.1, null, null, null, 4.58, 7.81]]}}, "the_hardest_collision": {"about": "The step with the greatest force on the projectile, before anything had left. Its potential energy counts from the slab at rest and the projectile far away, and is a single point in each method on r²SCAN's structures.", "fs": 20.4, "depth_Å": -1.19, "nearest_atom": "F", "distance_Å": 1.61, "r²SCAN_force_eV_per_Å": 24.1, "the_projectile's_kinetic_energy_eV": 13.73, "potential_energy_eV": {"r²SCAN": 7.5, "r²SCAN+rVV10": 7.36, "PBEsol": 7.07, "RPBE": 7.97, "HSE06": 7.51}, "the_methods'_spread": "0.90 eV, which is 4% of the impact's energy"}, "afterwards": {"about": "The slab was relaxed in r²SCAN to forces of 0.07 eV/Å, which can leave a few tenths of an eV of strain. The lasting energy is that of this slab, and of each atom or group that was taken out, relaxed and at rest, over the untouched slab's and the free projectile's. The other methods' are single points on r²SCAN's structures.", "lasting_energy_eV (negative is downhill)": {"r²SCAN": 2.88, "r²SCAN+rVV10": 3.36, "PBEsol": 2.84, "RPBE": 0.77}, "methods_on_its_sign": "they agree", "starting_places_with_no_like_atom_within_1_Å": "2 O, 1 F and 4 H", "the_furthest_moves_of_over_1_Å": ["H from 1.56 -3.60 0.22 to 3.29 -3.70 1.38", "H from 0.88 -2.26 -0.15 to 1.81 -3.59 1.05", "O from 1.77 -2.66 0.00 to 2.54 -3.10 1.49", "H from 3.43 1.11 0.01 to 2.53 0.16 -0.96"]}, "starting_structure": {"about": "36 atoms at and beneath the first contact, relaxed in r²SCAN. All places are in Cartesian Å, with x and y from the aim, and z from the host's top. The line of flight crosses x = y = 0 at z = -1.86.", "cell": [[10.179, 0.0, 0.0], [0.0, 10.368, 0.0], [0.0, 0.0, 25.8]], "r²SCAN_gap_on_these_k-points_eV": 4.79, "atoms": ["H 1.56 -3.60 0.22", "H -1.26 -1.66 0.13", "H 3.83 -1.66 0.13", "H 1.32 3.60 0.10", "H -1.27 3.62 0.06", "H 1.17 1.99 0.06", "H -3.92 1.99 0.06", "F 0.55 0.44 0.04", "F -4.54 0.44 0.04", "H -1.65 1.11 0.01", "H 3.43 1.11 0.01", "O 1.77 -2.66 0.00", "O -3.32 -2.66 0.00", "O 1.79 2.75 -0.09", "O -3.30 2.75 -0.09", "H 0.88 -2.26 -0.15", "O -0.89 -1.73 -0.77", "O 4.20 -1.73 -0.77", "O -0.95 3.49 -0.85", "O -1.75 0.90 -0.93", "O 3.34 0.90 -0.93", "F -1.55 -4.24 -0.93", "H 2.30 -0.28 -1.32", "H -2.79 -0.28 -1.32", "Hf -0.09 -0.03 -1.86", "O 1.80 -0.88 -1.95", "O -3.29 -0.88 -1.95", "Hf -2.30 -2.69 -2.18", "Hf 2.79 -2.69 -2.18", "Hf -2.30 2.51 -2.23", "Hf 2.79 2.51 -2.23", "O 1.00 -3.60 -2.43", "O 0.98 1.62 -2.45", "O -0.71 -1.51 -3.23", "O -1.28 0.99 -3.40", "Hf 0.32 2.11 -4.43"]}, "notes_on_the_results": {"doubts": ["The total energy rose by up to 1.45 eV (6% of the impact's energy).", "The run reached its limit of steps at 450 fs, so more might yet have happened."]}, "run_times": ["r²SCAN relaxation in VASP (136 atoms): 2,031 s on 32 vCPUs (Intel Xeon).", "single points of a free atom or molecule in VASP, in several spin states (r²SCAN), 3 runs (1 to 3 atoms): 32 to 55 s each on 16 vCPUs (AMD EPYC, Intel Xeon).", "a leg of a r²SCAN trajectory in VASP, 6 runs (137 atoms): 487 to 7,357 s each on 32 vCPUs (AMD EPYC, Intel Xeon).", "single points in VASP (r²SCAN, r²SCAN+rVV10, PBEsol, RPBE), 3 runs (131 to 137 atoms): 339 to 480 s each on 32 vCPUs (AMD EPYC, Intel Xeon).", "single points of a free atom or molecule in VASP, in several spin states (r²SCAN, r²SCAN+rVV10, PBEsol, RPBE), 3 runs (1 to 3 atoms): 54 to 80 s each on 16 vCPUs (AMD EPYC).", "r²SCAN relaxation in VASP, after an impact (131 atoms): 3,101 s on 32 vCPUs (AMD EPYC).", "r²SCAN relaxation in VASP, after an impact, 2 runs (2 to 3 atoms): 56 to 98 s each on 4 vCPUs (AMD EPYC).", "r²SCAN single point in VASP, with Bader's charges by critic2 (136 atoms): 274 s on 32 vCPUs (AMD EPYC).", "single points in VASP (r²SCAN, HSE06), 2 runs (136 to 137 atoms): 1,392 to 1,407 s each on 32 vCPUs (AMD EPYC, Intel Xeon).", "single points of a free atom or molecule in VASP, in several spin states (r²SCAN, HSE06) (1 atoms): 52 s on 16 vCPUs (AMD EPYC)."]}